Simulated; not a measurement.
{"property": "segregation of a dopant, solute or vacancy to a planar fault", "host": "Ru", "host_structure": "fcc", "fault": "coherent twin boundary on (1 1 1)", "guest": "interstitial O", "series": ["Interstitials at the coherent twin boundary on (1 1 1) in fcc Ru"], "definition": "A segregation energy is that of the cell with the guest at a site, less that with it at the reference, 7.6 Å from the fault's middle. A negative one means that the fault binds the guest.", "method": "r²SCAN, with plane waves and PAW, in a fixed periodic cell of 192 sites, in which the faults lie 17 Å apart and the guest 9.3 Å from its images. The learned potential PET-MAD, which knows no charge, relaxed 11 starts, in the empty spheres near the fault and far from it. r²SCAN relaxed every atom from 6 starts, among them the potential's lowest forms, keeping each start's symmetry. The plane waves faded out smoothly about a cutoff of 540 eV, with Gaussian smearing of 0.2 eV, and energies are taken to zero width. It was relaxed on 4×4×1 k-points, and its energy is on 7×7×2. The DFT code's search for lower electronic states ran on each final structure, on the coarser mesh, and included magnetic ones. PBEsol and RPBE repeated the main sites as single points on r²SCAN's structures, at 510 and 510 eV. The structures were scaled by 0.996 for PBEsol and 1.012 for RPBE, which brings the pure host to that functional's own volume. There is no spin–orbit coupling, and no vibration or temperature. Neighbours are listed out to 3.27 Å, or to 1.22 times the nearest one's distance if that is more.", "known_errors": "These segregation energies haven't been checked against measurements. Wider or longer cells, or denser k-meshes, moved the energies of ten substitutional solutes in nonmagnetic elemental metals by 0.005 eV (5%) on average, and at most by 0.02. Larger cells weren't tried in compounds. A search with three times the starts and no symmetry changed one of 13 cases drawn at random, none of them an interstitial, by over 0.01 eV. That was Ni in TiN, by 0.06, which can leave its site in several directions. A metal's expansion is an estimate, corrected by the finer mesh's stress and a guessed stiffness, and can differ by 0.05 Å from its relaxed structure's.", "segregation_energy_on_the_lowest_site_found_in_the_fault's_own_layers_eV": {"r2SCAN": 0.169, "PBEsol": 0.217, "RPBE": 0.097}, "agreement": "The methods agree on the sign. They span 0.12, or 75% of their mean size.", "lowest_site_near_the_fault": {"height_ang": -3.76, "segregation_energy_eV": {"r2SCAN": 0.049, "PBEsol": 0.106, "RPBE": -0.011}}, "sites": [{"height_ang": 1.29, "segregation_energy_eV": {"r2SCAN": 0.781}, "r2SCAN": {"neighbours_ang": "3 Ru at 1.978, 3 Ru at 2.129, 1 Ru at 3.139, 3 Ru at 3.251", "bader_charge_e": -1.04, "segregation_on_the_coarser_mesh_eV": 0.827}}, {"height_ang": -1.64, "segregation_energy_eV": {"r2SCAN": 0.438}, "r2SCAN": {"neighbours_ang": "3 Ru at 1.916, 1 Ru at 1.923, 3 Ru at 3.130, 6 Ru at 3.141, 3 Ru at 3.168", "bader_charge_e": -0.98, "segregation_on_the_coarser_mesh_eV": 0.548}}, {"height_ang": 2.74, "segregation_energy_eV": {"r2SCAN": 0.169, "PBEsol": 0.217, "RPBE": 0.097}, "r2SCAN": {"neighbours_ang": "4 Ru at 1.914, 9 Ru at 3.148, 3 Ru at 3.170", "bader_charge_e": -0.99, "segregation_on_the_coarser_mesh_eV": 0.245}}, {"height_ang": -3.76, "segregation_energy_eV": {"r2SCAN": 0.049, "PBEsol": 0.106, "RPBE": -0.011}, "r2SCAN": {"neighbours_ang": "4 Ru at 1.916, 9 Ru at 3.152, 3 Ru at 3.203", "bader_charge_e": -0.99, "segregation_on_the_coarser_mesh_eV": 0.127}}, {"height_ang": -7.63, "role": "the reference", "stands_at_eV": 0.0, "r2SCAN": {"neighbours_ang": "6 Ru at 2.053", "bader_charge_e": -1.04}}, {"height_ang": -8.16, "segregation_energy_eV": {"r2SCAN": 0.12}, "r2SCAN": {"neighbours_ang": "4 Ru at 1.914, 3 Ru at 3.142, 6 Ru at 3.151, 3 Ru at 3.196", "bader_charge_e": -0.98, "segregation_on_the_coarser_mesh_eV": 0.204}}], "relaxation_volume_at_the_reference_from_the_cell's_pressure_r2SCAN_ang3": 8.6, "clean_fault_r2SCAN": {"energy_mJ_per_m2": -252, "expansion_along_the_normal_ang": -0.04, "volume_for_each_site_ang3": 13.53}, "perfect_crystal_r2SCAN": {"space_group": "Fm-3m (225)", "unstrained_cell_to_which_the_indices_refer": {"a_ang": 3.786, "b_ang": 3.786, "c_ang": 3.786, "alpha": 90.0, "beta": 90.0, "gamma": 90.0}, "bulk_modulus_at_fixed_shape_and_sites_GPa": 332}, "structures_r2SCAN": {"about": "The atoms are those nearest the guest, in Å from it, with z along the fault's normal.", "cell_ang": [[8.031, -4.636, 0.0], [0.0, 9.273, 0.0], [0.0, 0.0, 34.883]], "at_a_height_of_2.74_ang": ["O 0.000 0.000 0.000", "Ru 0.000 0.000 1.912", "Ru -1.551 -0.895 -0.680", "Ru 0.000 1.791 -0.680", "Ru 1.551 -0.895 -0.680", "Ru 2.675 1.545 -0.602", "Ru 0.000 -3.089 -0.602", "Ru -2.675 1.545 -0.602", "Ru 1.356 2.326 1.633", "Ru 2.693 0.011 1.633", "Ru -1.336 -2.338 1.633", "Ru 1.336 -2.338 1.633", "Ru -2.693 0.011 1.633", "Ru -1.356 2.326 1.633", "Ru 1.341 0.774 -2.766", "Ru 0.000 -1.549 -2.766", "Ru -1.341 0.774 -2.766", "Ru 1.368 0.790 3.837", "Ru 0.000 -1.579 3.837", "Ru -1.368 0.790 3.837", "Ru -1.312 3.896 -0.617", "Ru 2.718 -3.084 -0.617", "Ru -2.705 -1.562 -2.787", "Ru 2.705 -1.562 -2.787", "Ru 0.000 3.124 -2.787", "Ru 4.005 2.312 1.621", "Ru 0.000 -4.624 1.621", "Ru -4.005 2.312 1.621", "Ru -2.677 -1.545 3.807", "Ru 2.677 -1.545 3.807"], "at_the_reference": ["O 0.000 0.000 0.000", "Ru -1.447 -0.836 -1.191", "Ru 0.000 1.671 -1.191", "Ru 1.447 -0.836 -1.191", "Ru 1.445 0.834 1.196", "Ru 0.000 -1.668 1.196", "Ru -1.445 0.834 1.196", "Ru 2.707 1.563 -1.113", "Ru 0.000 -3.126 -1.113", "Ru -2.707 1.563 -1.113", "Ru -2.706 -1.562 1.120", "Ru 2.706 -1.562 1.120", "Ru 0.000 3.125 1.120", "Ru 0.000 0.000 3.331", "Ru 0.000 0.000 -3.347", "Ru 4.006 -0.773 -1.087", "Ru -2.672 -3.082 -1.087", "Ru -1.333 3.855 -1.087", "Ru 1.333 3.855 -1.087", "Ru 2.672 -3.082 -1.087", "Ru -4.006 -0.773 -1.087", "Ru 2.671 3.084 1.094", "Ru 4.006 0.772 1.094", "Ru -1.335 -3.855 1.094", "Ru 1.335 -3.855 1.094", "Ru -4.006 0.772 1.094", "Ru -2.671 3.084 1.094", "Ru 1.326 2.325 3.275", "Ru 2.676 -0.014 3.275", "Ru -1.351 -2.311 3.275"]}, "run_times": ["r²SCAN relaxation of the perfect crystal, in the DFT code (1 atoms): 14 s on 8 vCPUs (AMD EPYC).", "r²SCAN relaxation of a fault, with single points of it and of the perfect crystal, in the DFT code (16 atoms): 452 s on 16 vCPUs (AMD EPYC).", "a search of a guest's sites and forms on the learned potential PET-MAD (192 atoms): 66 s on 16 vCPUs (AMD EPYC).", "r²SCAN runs of the wide cell without a guest, in the DFT code, 2 runs (192 atoms): 301 to 582 s each on 16 vCPUs (AMD EPYC, Intel Xeon).", "r²SCAN relaxation and single point of a guest at one site, in the DFT code, 6 runs (193 atoms): 2,283 to 8,082 s each on 32 vCPUs (AMD EPYC, AMD EPYC 9755, Intel Xeon).", "PBEsol search for the perfect crystal's volume, in the DFT code (1 atoms): 8 s on 8 vCPUs (AMD EPYC).", "PBEsol single points on r²SCAN's structures, in the DFT code, 3 runs (193 atoms): 56 to 57 s each on one H100.", "RPBE search for the perfect crystal's volume, in the DFT code (1 atoms): 7 s on 8 vCPUs (AMD EPYC).", "RPBE single points on r²SCAN's structures, in the DFT code, 3 runs (193 atoms): 58 to 59 s each on one H100."]}